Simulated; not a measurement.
{"material": "P-3m1 Co₂AlSi₂(01-11) on Cm ScAl₃N₄(010) [wurtzite (11-20)]", "family": "metals on semiconductors and insulators", "design": {"substrate": "ScAl3N4", "film": "Co2AlSi2", "fit": 1}, "method": "One abrupt interface between two stoichiometric slabs in vacuum, at 0 K, with the film strained to the substrate. Indices are on the axes of each space group's standard setting. Each crystal was relaxed beforehand in r²SCAN+rVV10 in VASP. The learned potential PET-MAD ranked its faces and endings, and with D3 chose the arrangement, and but for magnetic metals and some other magnets set the film's thinning and inner displacements and each slab's far face, which DFT holds as they are. r²SCAN+rVV10 in our DFT code (PAW, 480 eV, dipole correction) relaxed up to 6 Å on each side of the interface, and the same atoms of each slab alone, for up to three pairs of endings. The values are those of the pair with the highest work of separation less the cost of its two cuts, which is the potential's less what the bare slabs gain in DFT. Band edges are those of the unstrained bulk crystals in HSE06, plus any spin–orbit shift from r²SCAN in VASP, lined up by the atoms' potentials in each slab's middle, and followed to the interface along any field there.", "check_against_measurements": {"summary": "The barriers were compared with published measurements on 249 pairs, whatever face was measured and with a pair's two barriers related by its measured gap, and were 0.45 eV off for electrons and 0.53 for holes (root mean square), with the largest misses on wide gaps. Their differences between two substrates under one metal beat predicting none, though for electrons only narrowly without the gaps of over 5 eV, but those between two metals on one substrate didn't: they were 0.44 eV off against 0.38, though 70% of those measured at 0.2 eV or more had the right sign. The works were compared with those of 62 pairs, mostly from liquid drops on ceramics or glass and then raised by 28% (the median by which the solid metals' calculated surface energies exceed their liquids' measured surface tensions), and were 0.76 J/m² too high on average, most of all on nitrides, SiC and diamond, and their differences were worse than predicting none (1.04 against 0.54 J/m²). The dipole is unchecked. Where two metals' barriers were calculated to differ by 0.65 eV or more, the measured difference was typically a third of that, so a ranking of metals is the calculation's, and may not hold in real contacts. The 25 electron barriers that were calculated at 0.6 eV or less, with 1.5 eV or more for holes, were 0.5 eV too low on average. About a fifth of the library was added after this comparison: most of its magnets, ordered alloys and semimetals, every crystal of over 24 atoms, and those with Pr, Nd or a noble gas. Eleven electron barriers with those metals, seven of them Cr's, were then 0.77 eV off, or 0.43 without Cr on BN, which was 2.2 eV too low. Three more were stopped unfinished.", "properties": {"electron barrier": {"bar": "missed, with an error in a change of substrate of 0.63 eV, against a bar of 0.40 and 1.31 for predicting no change", "least_change_taken_as_resolved": "0.65 eV"}, "hole barrier": {"bar": "missed, with an error in a change of substrate of 0.80 eV, against a bar of 0.40 and 1.71 for predicting no change", "least_change_taken_as_resolved": "0.8 eV"}}, "failed": {"a barrier's change between two metals on one substrate": "an error of 0.44 eV, against a bar of 0.40 and 0.38 for predicting no change", "work of separation": "an error in a change of 1.04 J/m², against a bar of 0.45 and 0.54 for predicting no change"}}, "known_limit": "Against measurements of liquid metals on crystals with a gap, this method's works of separation did worse than predicting no change. They are those of ideal, clean faces, and can be many times the measured ones, above all on diamond, SiC and nitrides. Our DFT code often warns that a k-mesh, which is shifted off Γ, lacks the crystal's symmetry. For 107 bulk crystals with that warning, the HSE06 gaps were within 0.1 eV of VASP's. Its effect on the slabs is untested.", "warnings": ["ScAl₃N₄ is a small ordered cell, which stands for a crystal whose mixed atoms are usually disordered. Its gap and band edges may differ from a random one's by a few tenths of an eV.", "Nothing tests how far the two crystals would react in time, or whether this interface could be grown. Other faces, endings or oxygen contents can give very different values."], "substrate": {"formula": "ScAl3N4", "space_group": "Cm", "lattice_lengths_A": [11.554, 3.202, 5.592], "face": "(010)", "cells_in_the_ending": 1, "outer_planes_before_relaxing": "ScAl₃N₄, ScAl₃N₄ at 1.6 Å", "on_the_relaxed_bare_face": "each element's outermost atom lies at a depth of 0.0 Å for Sc, 0.1 Å for N and 0.4 Å for Al", "hse06_gap_eV": 5.04, "r2scan_rvv10_gap_without_spin_orbit_coupling_eV": 4.23, "spin_orbit_coupling_included": false, "bare_ionisation_energy_eV": 6.02, "bare_electron_affinity_eV": 0.98}, "film": {"formula": "Co2AlSi2", "space_group": "P-3m1", "lattice_lengths_A": [3.884, 3.884, 4.58], "face": "(01-11)", "cells_in_the_ending": 1, "outer_planes_before_relaxing": "Si, Co at 0.4 Å, Al at 0.9 Å, Co at 1.3 Å", "on_the_relaxed_bare_face": "each element's outermost atom lies at a depth of 0.0 Å for Si, 0.2 Å for Co and 0.3 Å for Al", "note": "The lattice lengths are the unstrained crystal's, and the bare levels the strained film's.", "bare_work_function_eV": 4.77}, "fit": "5 cells of Co₂AlSi₂(01-11) on 2 of ScAl₃N₄(010), with [5-4-13] along [001], in 113.1 Å² and 317 atoms; the film is strained by +3.2% and −0.7% in the plane and −0.8% along its normal", "values": {"electron_barrier_eV": 2.11, "hole_barrier_eV": 2.93, "work_of_separation_J_per_m2": 2.11, "shortest_distance_across_A": 1.79, "interface_dipole_eV": 1.68}, "standard_errors": {}, "definitions": {"electron_barrier_eV": "The substrate's conduction edge less the Fermi level.", "hole_barrier_eV": "The Fermi level less the substrate's valence edge.", "work_of_separation_J_per_m2": "The energy to part the interface into two relaxed slabs, with the film still strained.", "shortest_distance_across_A": "The shortest distance between an atom of the substrate and one of the film.", "interface_dipole_eV": "How far joining raises the film's levels against the substrate's, from where a common vacuum level puts them."}, "search": ["the learned potential PET-MAD, with D3's dispersion, relaxed 32 placings, and has a work of separation of 2.24 J/m² for this one", "ScAl₃N₄ ends, before relaxing and in one cell of its face, in ScAl₃N₄, ScAl₃N₄ at 1.6 Å", "Co₂AlSi₂ ends, before relaxing and in one cell of its face, in Si, Co at 0.4 Å, Al at 0.9 Å, Co at 1.3 Å", "ScAl₃N₄'s indices are on its ordered cell's axes, and its (010) is the (11-20) face of its parent wurtzite"], "other_endings": [], "bonding": "shortest distance across 1.79 Å (Si–N, the film's atom first); contacts within 1.17 times their covalent radii and 0.7 Å of both atoms' shortest: Si–N 3.5 per nm² at 1.79–1.94 Å, Al–N 3.5 per nm² at 1.90–2.03 Å, Co–N 0.9 per nm² at 2.16 Å, Co–Sc 1.8 per nm² at 2.40–2.71 Å, Co–Al 6.2 per nm² at 2.41–2.72 Å, Al–Al 0.9 per nm² at 2.56 Å, Si–Al 0.9 per nm² at 2.62 Å", "structure": {"cell_A": [[-11.184, 0.0, 0.0], [-5.592, -10.111, 0.0], [0.0, 0.0, 44.8]], "symbols": "Sc Al Al Al N N N N Sc Al Al Al N N N N Sc Al Al Al N N N N Sc Al Al Al N N N N Sc Al Al Al N N N N Sc Al Al Al N N N N Sc Al Al Al N N N N Sc Al Al Al N N N N Sc Al Al Al N N N N Sc Al Al Al N N N N Sc Al Al Al N N N N Sc Al Al Al N N N N Sc Al Al Al N N N N Sc Al Al Al N N N N Sc Al Al Al N N N N Sc Al Al Al N N N N Sc Al Al Al N N N N Sc Al Al Al N N N N Sc Al Al Al N N N N Sc Al Al Al N N N N Sc Al Al Al N N N N Sc Al Al Al N N N N Sc Al Al Al N N N N Sc Al Al Al N N N N Si Co Al Co Si Si Co Al Co Si Si Co Al Co Si Si Co Al Co Si Si Co Al Co Si Si Co Al Co Si Si Co Al Co Si Si Co Al Co Si Si Co Al Co Si Si Co Al Co Si Si Co Al Co Si Si Co Al Co Si Si Co Al Co Si Si Co Al Co Si Si Co Al Co Si Si Co Al Co Si Si Co Al Co Si Si Co Al Co Si Si Co Al Co Si Si Co Al Co Si Si Co Al Co Si Si Co Al Co Si Si Co Al Co Si Si Co Al Co Si Si Co Al Co Si", "substrate_atoms": 192, "positions_from_the_learned_potential_A": [[-8.47, -5.12, 6.69], [-6.7, -7.4, 7.27], [-8.17, -9.98, 7.14], [-6.78, -2.45, 7.18], [-6.54, -5.64, 6.98], [-8.33, -8.18, 7.06], [-6.63, -0.71, 6.77], [-8.41, -3.18, 7.05], [-11.16, -0.05, 8.37], [-9.32, -2.51, 8.51], [-11.2, -5.01, 8.47], [-9.35, -7.56, 8.51], [-9.18, -0.6, 8.51], [-11.18, -3.05, 8.52], [-9.46, -5.7, 8.39], [-11.18, -8.08, 8.56], [-8.41, -5.07, 10.05], [-6.5, -7.5, 10.15], [-8.34, -10.08, 10.11], [-6.55, -2.51, 10.14], [-6.41, -5.59, 10.11], [-8.36, -8.1, 10.12], [-6.6, -0.63, 10.05], [-8.4, -2.99, 10.13], [-11.18, -0.0, 11.7], [-9.28, -2.43, 11.7], [-11.15, -5.0, 11.7], [-9.32, -7.57, 11.7], [-9.19, -0.53, 11.7], [-11.14, -3.04, 11.7], [-9.43, -5.7, 11.7], [-11.18, -8.03, 11.7], [-8.39, -5.06, 13.3], [-6.48, -7.49, 13.3], [-8.35, -10.06, 13.3], [-6.53, -2.51, 13.3], [-6.39, -5.58, 13.3], [-8.35, -8.1, 13.3], [-6.63, -0.64, 13.3], [-8.39, -2.98, 13.3], [-11.18, -0.0, 14.9], [-9.28, -2.43, 14.9], [-11.15, -5.0, 14.9], [-9.32, -7.57, 14.9], [-9.19, -0.53, 14.9], [-11.14, -3.04, 14.9], [-9.43, -5.7, 14.9], [-11.18, -8.03, 14.9], [-8.39, -5.06, 16.5], [-6.48, -7.49, 16.5], [-8.35, -10.06, 16.5], [-6.53, -2.51, 16.5], [-6.39, -5.58, 16.5], [-8.35, -8.1, 16.5], [-6.63, -0.64, 16.5], [-8.39, -2.98, 16.5], [-11.18, -0.0, 18.1], [-9.28, -2.43, 18.1], [-11.15, -5.0, 18.1], [-9.32, -7.57, 18.1], [-9.19, -0.53, 18.1], [-11.14, -3.04, 18.1], [-9.43, -5.7, 18.1], [-11.18, -8.03, 18.1], [-8.39, -5.06, 19.72], [-6.5, -7.48, 19.66], [-8.36, -10.07, 19.68], [-6.52, -2.52, 19.7], [-6.4, -5.58, 19.73], [-8.36, -8.1, 19.7], [-6.61, -0.65, 19.72], [-8.37, -2.99, 19.69], [-11.12, -0.01, 21.23], [-9.25, -2.44, 21.26], [-11.17, -5.01, 21.28], [-9.38, -7.54, 21.24], [-9.14, -0.53, 21.28], [-11.11, -3.06, 21.25], [-9.42, -5.67, 21.38], [-11.22, -8.01, 21.27], [-8.46, -5.03, 23.05], [-6.63, -7.58, 22.72], [-8.33, -10.1, 22.76], [-6.48, -2.48, 22.91], [-6.51, -5.7, 22.95], [-8.43, -8.17, 22.8], [-6.62, -0.62, 22.97], [-8.31, -2.96, 22.87], [-0.28, -0.12, 24.52], [-9.15, -2.26, 24.35], [-11.3, -4.83, 24.39], [-9.43, -7.66, 24.33], [-9.37, -0.28, 24.34], [-10.98, -2.92, 24.37], [-9.65, -5.78, 24.57], [-11.2, -8.27, 24.31], [-2.88, -5.12, 6.69], [-12.29, -7.4, 7.27], [-13.76, -9.98, 7.14], [-12.37, -2.45, 7.18], [-12.13, -5.64, 6.98], [-13.92, -8.18, 7.06], [-1.04, -0.71, 6.77], [-2.81, -3.18, 7.05], [-5.57, -0.05, 8.37], [-3.72, -2.51, 8.51], [-5.61, -5.01, 8.47], [-14.95, -7.56, 8.51], [-3.59, -0.6, 8.51], [-5.59, -3.05, 8.52], [-3.86, -5.7, 8.39], [-5.59, -8.08, 8.56], [-2.82, -5.07, 10.05], [-12.09, -7.5, 10.15], [-13.94, -10.08, 10.11], [-12.14, -2.51, 10.14], [-12.0, -5.59, 10.11], [-13.96, -8.1, 10.12], [-1.01, -0.63, 10.05], [-2.81, -2.99, 10.13], [-5.59, -0.0, 11.7], [-3.69, -2.43, 11.7], [-5.56, -5.0, 11.7], [-14.91, -7.57, 11.7], [-3.59, -0.53, 11.7], [-5.55, -3.04, 11.7], [-3.83, -5.7, 11.7], [-5.59, -8.03, 11.7], [-13.98, -5.06, 13.3], [-12.07, -7.49, 13.3], [-13.94, -10.06, 13.3], [-12.12, -2.51, 13.3], [-11.98, -5.58, 13.3], [-13.94, -8.1, 13.3], [-1.04, -0.64, 13.3], [-2.79, -2.98, 13.3], [-5.59, -0.0, 14.9], [-3.69, -2.43, 14.9], [-5.56, -5.0, 14.9], [-14.91, -7.57, 14.9], [-3.59, -0.53, 14.9], [-5.55, -3.04, 14.9], [-3.83, -5.7, 14.9], [-5.59, -8.03, 14.9], [-13.98, -5.06, 16.5], [-12.07, -7.49, 16.5], [-13.94, -10.06, 16.5], [-12.12, -2.51, 16.5], [-11.98, -5.58, 16.5], [-13.94, -8.1, 16.5], [-1.04, -0.64, 16.5], [-2.79, -2.98, 16.5], [-5.59, -0.0, 18.1], [-3.69, -2.43, 18.1], [-5.56, -5.0, 18.1], [-14.91, -7.57, 18.1], [-3.59, -0.53, 18.1], [-5.55, -3.04, 18.1], [-3.83, -5.7, 18.1], [-5.59, -8.03, 18.1], [-2.82, -5.08, 19.75], [-12.09, -7.47, 19.67], [-13.92, -10.06, 19.68], [-12.12, -2.52, 19.67], [-12.0, -5.57, 19.69], [-13.96, -8.09, 19.72], [-1.04, -0.65, 19.69], [-2.79, -3.01, 19.68], [-11.2, -10.09, 21.32], [-3.69, -2.48, 21.25], [-5.59, -5.03, 21.36], [-14.94, -7.53, 21.3], [-3.64, -0.58, 21.25], [-5.56, -3.08, 21.34], [-3.85, -5.68, 21.43], [-5.6, -8.05, 21.25], [-2.9, -5.14, 23.15], [-12.11, -7.49, 22.87], [-13.9, -9.99, 22.83], [-12.08, -2.52, 22.79], [-12.07, -5.57, 22.86], [-13.98, -8.06, 22.91], [-1.03, -0.66, 22.76], [-2.74, -3.06, 22.8], [-5.36, -0.18, 24.54], [-3.53, -2.46, 24.34], [-5.84, -6.01, 24.68], [-14.94, -7.87, 24.56], [-3.3, -0.62, 24.42], [-5.42, -2.63, 24.54], [-4.01, -5.94, 24.77], [-5.85, -8.05, 24.42], [-3.37, -5.42, 38.11], [-12.29, -5.4, 37.85], [-2.1, -3.17, 37.71], [-11.03, -3.13, 37.05], [-13.18, -7.03, 36.65], [-11.97, -4.77, 35.68], [-1.8, -2.57, 35.27], [-10.68, -2.48, 34.83], [-12.83, -6.42, 34.36], [-2.66, -4.21, 34.0], [-1.46, -1.98, 33.0], [-3.6, -5.84, 32.6], [-12.47, -5.74, 32.15], [-2.33, -3.62, 31.7], [-11.18, -3.43, 31.3], [-3.26, -5.27, 30.32], [-12.11, -5.09, 29.94], [-2.03, -3.02, 29.47], [-10.85, -2.83, 29.11], [-12.93, -6.73, 28.59], [-11.72, -4.44, 27.77], [-1.67, -2.2, 27.36], [-2.79, -0.31, 26.21], [-12.47, -5.95, 26.44], [-2.35, -3.94, 26.17], [-10.08, -1.37, 38.11], [-7.82, -1.35, 37.85], [-14.4, -9.24, 37.71], [-12.15, -9.2, 37.05], [-8.71, -2.99, 36.65], [-7.5, -0.73, 35.68], [-14.11, -8.64, 35.27], [-11.8, -8.55, 34.83], [-8.36, -2.37, 34.36], [-9.37, -0.17, 34.0], [-13.77, -8.05, 33.0], [-10.31, -1.79, 32.6], [-8.0, -1.7, 32.15], [-14.64, -9.69, 31.7], [-12.3, -9.5, 31.3], [-9.94, -1.21, 30.35], [-7.65, -0.99, 29.92], [-14.26, -8.97, 29.43], [-11.99, -8.89, 28.99], [-8.52, -2.72, 28.81], [-7.26, -0.3, 27.54], [-13.87, -8.28, 27.09], [-3.63, -6.12, 26.62], [-8.26, -2.11, 26.63], [-9.28, -0.12, 26.16], [-11.2, -7.44, 38.11], [-8.94, -7.42, 37.85], [-9.93, -5.19, 37.71], [-7.67, -5.16, 37.05], [-9.82, -9.06, 36.65], [-8.62, -6.79, 35.68], [-9.63, -4.59, 35.27], [-7.32, -4.51, 34.83], [-9.48, -8.44, 34.36], [-10.49, -6.24, 34.0], [-9.29, -4.0, 33.0], [-11.43, -7.86, 32.6], [-9.12, -7.76, 32.15], [-10.16, -5.64, 31.7], [-7.82, -5.46, 31.3], [-11.11, -7.28, 30.32], [-8.73, -7.1, 29.93], [-9.77, -4.98, 29.54], [-7.43, -4.86, 29.08], [-9.7, -8.8, 28.75], [-8.31, -6.42, 27.73], [-9.44, -4.25, 27.42], [-10.79, -2.47, 26.32], [-9.08, -8.16, 26.66], [-10.13, -6.06, 26.26], [-6.73, -3.4, 38.11], [-4.46, -3.37, 37.85], [-5.46, -1.15, 37.71], [-3.2, -1.11, 37.05], [-5.35, -5.01, 36.65], [-4.14, -2.75, 35.68], [-5.16, -0.55, 35.27], [-2.85, -0.46, 34.83], [-5.01, -4.4, 34.36], [-6.02, -2.19, 34.0], [-10.41, -10.07, 33.0], [-6.95, -3.81, 32.6], [-4.64, -3.72, 32.15], [-5.69, -1.6, 31.7], [-3.35, -1.41, 31.3], [-6.61, -3.22, 30.35], [-4.31, -3.05, 29.9], [-5.36, -0.93, 29.46], [-3.04, -0.79, 29.03], [-5.1, -4.68, 28.57], [-3.98, -2.44, 27.63], [-5.01, -0.26, 27.24], [-11.58, -8.19, 26.21], [-4.74, -4.07, 26.01], [-6.05, -2.16, 26.18], [-7.85, -9.46, 38.11], [-5.58, -9.44, 37.85], [-6.57, -7.21, 37.71], [-4.32, -7.18, 37.05], [-0.88, -0.97, 36.65], [-5.26, -8.81, 35.68], [-6.28, -6.61, 35.27], [-3.97, -6.53, 34.83], [-0.53, -0.35, 34.36], [-7.13, -8.26, 34.0], [-5.94, -6.02, 33.0], [-8.07, -9.88, 32.6], [-5.76, -9.79, 32.15], [-6.81, -7.67, 31.7], [-4.47, -7.48, 31.3], [-7.77, -9.28, 30.34], [-5.4, -9.11, 29.85], [-6.39, -6.96, 29.48], [-4.1, -6.84, 28.98], [-0.77, -0.83, 28.98], [-4.95, -8.35, 27.57], [-6.07, -6.22, 27.21], [-7.23, -4.27, 26.66], [-0.4, -0.04, 26.93], [-6.84, -8.09, 26.06]], "relaxed_positions_A": [[-8.47, -5.12, 6.69], [-6.7, -7.4, 7.27], [-8.17, -9.98, 7.14], [-6.78, -2.45, 7.18], [-6.54, -5.64, 6.98], [-8.33, -8.18, 7.06], [-6.63, -0.71, 6.77], [-8.41, -3.18, 7.05], [-11.16, -0.05, 8.37], [-9.32, -2.51, 8.51], [-11.2, -5.01, 8.47], [-9.35, -7.56, 8.51], [-9.18, -0.6, 8.51], [-11.18, -3.05, 8.52], [-9.46, -5.7, 8.39], [-11.18, -8.08, 8.56], [-8.41, -5.07, 10.05], [-6.5, -7.5, 10.15], [-8.34, -10.08, 10.11], [-6.55, -2.51, 10.14], [-6.41, -5.59, 10.11], [-8.36, -8.1, 10.12], [-6.6, -0.63, 10.05], [-8.4, -2.99, 10.13], [-11.18, -0.0, 11.7], [-9.28, -2.43, 11.7], [-11.15, -5.0, 11.7], [-9.32, -7.57, 11.7], [-9.19, -0.53, 11.7], [-11.14, -3.04, 11.7], [-9.43, -5.7, 11.7], [-11.18, -8.03, 11.7], [-8.39, -5.06, 13.3], [-6.48, -7.49, 13.3], [-8.35, -10.06, 13.3], [-6.53, -2.51, 13.3], [-6.39, -5.58, 13.3], [-8.35, -8.1, 13.3], [-6.63, -0.64, 13.3], [-8.39, -2.98, 13.3], [-11.18, -0.0, 14.9], [-9.28, -2.43, 14.9], [-11.15, -5.0, 14.9], [-9.32, -7.57, 14.9], [-9.19, -0.53, 14.9], [-11.14, -3.04, 14.9], [-9.43, -5.7, 14.9], [-11.18, -8.03, 14.9], [-8.39, -5.06, 16.5], [-6.48, -7.49, 16.5], [-8.35, -10.06, 16.5], [-6.53, -2.51, 16.5], [-6.39, -5.58, 16.5], [-8.35, -8.1, 16.5], [-6.63, -0.64, 16.5], [-8.39, -2.98, 16.5], [-11.18, -0.0, 18.1], [-9.28, -2.43, 18.1], [-11.15, -5.0, 18.1], [-9.32, -7.57, 18.1], [-9.19, -0.53, 18.1], [-11.14, -3.04, 18.1], [-9.43, -5.7, 18.1], [-11.18, -8.03, 18.1], [-8.39, -5.07, 19.74], [-6.49, -7.48, 19.68], [-8.36, -10.07, 19.69], [-6.52, -2.52, 19.71], [-6.39, -5.58, 19.73], [-8.36, -8.09, 19.7], [-6.61, -0.64, 19.72], [-8.37, -3.0, 19.68], [-11.12, -0.03, 21.25], [-9.24, -2.45, 21.27], [-11.17, -5.01, 21.29], [-9.38, -7.54, 21.26], [-9.14, -0.55, 21.28], [-11.11, -3.06, 21.25], [-9.42, -5.66, 21.39], [-11.22, -8.01, 21.26], [-8.46, -5.04, 23.09], [-6.63, -7.6, 22.74], [-8.34, -10.1, 22.77], [-6.5, -2.47, 22.92], [-6.5, -5.71, 22.96], [-8.43, -8.17, 22.8], [-6.63, -0.61, 22.96], [-8.32, -2.97, 22.87], [-0.3, -0.12, 24.52], [-9.17, -2.27, 24.37], [-11.29, -4.85, 24.41], [-9.41, -7.69, 24.38], [-9.4, -0.28, 24.33], [-10.99, -2.94, 24.35], [-9.63, -5.8, 24.6], [-11.19, -8.28, 24.31], [-2.88, -5.12, 6.69], [-12.29, -7.4, 7.27], [-13.76, -9.98, 7.14], [-12.37, -2.45, 7.18], [-12.13, -5.64, 6.98], [-13.92, -8.18, 7.06], [-1.04, -0.71, 6.77], [-2.81, -3.18, 7.05], [-5.57, -0.05, 8.37], [-3.72, -2.51, 8.51], [-5.61, -5.01, 8.47], [-14.95, -7.56, 8.51], [-3.59, -0.6, 8.51], [-5.59, -3.05, 8.52], [-3.86, -5.7, 8.39], [-5.59, -8.08, 8.56], [-2.82, -5.07, 10.05], [-12.09, -7.5, 10.15], [-13.94, -10.08, 10.11], [-12.14, -2.51, 10.14], [-12.0, -5.59, 10.11], [-13.96, -8.1, 10.12], [-1.01, -0.63, 10.05], [-2.81, -2.99, 10.13], [-5.59, -0.0, 11.7], [-3.69, -2.43, 11.7], [-5.56, -5.0, 11.7], [-14.91, -7.57, 11.7], [-3.59, -0.53, 11.7], [-5.55, -3.04, 11.7], [-3.83, -5.7, 11.7], [-5.59, -8.03, 11.7], [-13.98, -5.06, 13.3], [-12.07, -7.49, 13.3], [-13.94, -10.06, 13.3], [-12.12, -2.51, 13.3], [-11.98, -5.58, 13.3], [-13.94, -8.1, 13.3], [-1.04, -0.64, 13.3], [-2.79, -2.98, 13.3], [-5.59, -0.0, 14.9], [-3.69, -2.43, 14.9], [-5.56, -5.0, 14.9], [-14.91, -7.57, 14.9], [-3.59, -0.53, 14.9], [-5.55, -3.04, 14.9], [-3.83, -5.7, 14.9], [-5.59, -8.03, 14.9], [-13.98, -5.06, 16.5], [-12.07, -7.49, 16.5], [-13.94, -10.06, 16.5], [-12.12, -2.51, 16.5], [-11.98, -5.58, 16.5], [-13.94, -8.1, 16.5], [-1.04, -0.64, 16.5], [-2.79, -2.98, 16.5], [-5.59, -0.0, 18.1], [-3.69, -2.43, 18.1], [-5.56, -5.0, 18.1], [-14.91, -7.57, 18.1], [-3.59, -0.53, 18.1], [-5.55, -3.04, 18.1], [-3.83, -5.7, 18.1], [-5.59, -8.03, 18.1], [-2.83, -5.09, 19.77], [-12.09, -7.47, 19.68], [-13.92, -10.05, 19.69], [-12.13, -2.53, 19.68], [-12.0, -5.57, 19.69], [-13.96, -8.08, 19.72], [-1.05, -0.65, 19.68], [-2.8, -3.02, 19.68], [-11.2, -10.09, 21.33], [-3.7, -2.49, 21.27], [-5.6, -5.03, 21.39], [-14.94, -7.54, 21.32], [-3.64, -0.59, 21.25], [-5.56, -3.08, 21.34], [-3.85, -5.68, 21.44], [-5.6, -8.06, 21.26], [-2.9, -5.16, 23.19], [-12.1, -7.5, 22.88], [-13.91, -10.0, 22.84], [-12.09, -2.53, 22.8], [-12.07, -5.58, 22.86], [-13.97, -8.08, 22.91], [-1.04, -0.68, 22.76], [-2.75, -3.08, 22.8], [-5.35, -0.18, 24.55], [-3.55, -2.47, 24.35], [-5.82, -6.05, 24.71], [-14.92, -7.91, 24.59], [-3.3, -0.63, 24.43], [-5.45, -2.6, 24.55], [-3.99, -6.01, 24.76], [-5.87, -8.07, 24.43], [-3.38, -5.41, 38.14], [-12.3, -5.38, 37.88], [-2.11, -3.16, 37.75], [-11.03, -3.12, 37.08], [-13.19, -7.02, 36.69], [-11.98, -4.76, 35.72], [-1.81, -2.56, 35.3], [-10.68, -2.47, 34.86], [-12.84, -6.41, 34.4], [-2.67, -4.2, 34.03], [-1.47, -1.97, 33.03], [-3.6, -5.83, 32.63], [-12.48, -5.73, 32.18], [-2.34, -3.61, 31.73], [-11.18, -3.42, 31.34], [-3.28, -5.26, 30.35], [-12.13, -5.09, 29.96], [-2.03, -3.0, 29.51], [-10.84, -2.82, 29.1], [-12.96, -6.73, 28.6], [-11.74, -4.45, 27.78], [-1.68, -2.21, 27.39], [-2.8, -0.33, 26.24], [-12.5, -5.92, 26.4], [-2.4, -3.92, 26.2], [-10.09, -1.36, 38.14], [-7.83, -1.34, 37.88], [-14.41, -9.22, 37.75], [-12.15, -9.19, 37.08], [-8.71, -2.98, 36.69], [-7.5, -0.71, 35.72], [-14.11, -8.62, 35.3], [-11.8, -8.54, 34.86], [-8.37, -2.36, 34.4], [-9.38, -0.16, 34.03], [-13.77, -8.04, 33.03], [-10.31, -1.78, 32.63], [-8.0, -1.69, 32.18], [-14.64, -9.68, 31.73], [-12.3, -9.49, 31.34], [-9.95, -1.21, 30.39], [-7.67, -0.98, 29.95], [-14.29, -8.97, 29.45], [-12.02, -8.9, 28.99], [-8.52, -2.73, 28.84], [-7.32, -0.36, 27.59], [-13.9, -8.3, 27.08], [-3.68, -6.12, 26.64], [-8.29, -2.16, 26.63], [-9.26, -0.14, 26.15], [-11.21, -7.43, 38.14], [-8.94, -7.41, 37.88], [-9.94, -5.18, 37.75], [-7.68, -5.15, 37.08], [-9.83, -9.04, 36.69], [-8.62, -6.78, 35.72], [-9.64, -4.58, 35.3], [-7.33, -4.49, 34.86], [-9.49, -8.43, 34.4], [-10.5, -6.23, 34.03], [-9.3, -3.99, 33.03], [-11.43, -7.85, 32.63], [-9.12, -7.75, 32.18], [-10.17, -5.63, 31.73], [-7.83, -5.44, 31.34], [-11.14, -7.28, 30.34], [-8.76, -7.11, 29.93], [-9.79, -4.98, 29.55], [-7.46, -4.85, 29.08], [-9.76, -8.82, 28.8], [-8.34, -6.41, 27.74], [-9.46, -4.25, 27.41], [-10.81, -2.47, 26.32], [-9.08, -8.19, 26.72], [-10.17, -6.08, 26.29], [-6.73, -3.38, 38.14], [-4.47, -3.36, 37.88], [-5.46, -1.14, 37.75], [-3.2, -1.1, 37.08], [-5.36, -5.0, 36.69], [-4.15, -2.74, 35.72], [-5.16, -0.54, 35.3], [-2.86, -0.45, 34.86], [-5.01, -4.38, 34.4], [-6.02, -2.18, 34.03], [-10.42, -10.06, 33.03], [-6.96, -3.8, 32.63], [-4.65, -3.71, 32.18], [-5.69, -1.59, 31.73], [-3.36, -1.4, 31.34], [-6.62, -3.23, 30.38], [-4.32, -3.04, 29.91], [-5.37, -0.93, 29.49], [-3.07, -0.77, 29.04], [-5.12, -4.68, 28.59], [-3.99, -2.44, 27.64], [-5.04, -0.28, 27.25], [-11.58, -8.19, 26.25], [-4.74, -4.02, 26.02], [-6.07, -2.13, 26.2], [-7.85, -9.45, 38.14], [-5.59, -9.43, 37.88], [-6.58, -7.2, 37.75], [-4.32, -7.17, 37.08], [-0.88, -0.96, 36.69], [-5.27, -8.8, 35.72], [-6.28, -6.6, 35.3], [-3.97, -6.52, 34.86], [-0.54, -0.34, 34.4], [-7.14, -8.25, 34.03], [-5.94, -6.01, 33.03], [-8.08, -9.87, 32.63], [-5.77, -9.77, 32.18], [-6.81, -7.66, 31.73], [-4.47, -7.47, 31.34], [-7.78, -9.28, 30.38], [-5.42, -9.1, 29.89], [-6.42, -6.95, 29.51], [-4.12, -6.85, 28.99], [-0.78, -0.8, 29.0], [-4.98, -8.37, 27.6], [-6.08, -6.24, 27.22], [-7.22, -4.28, 26.65], [-0.38, -0.09, 26.92], [-6.87, -8.11, 26.1]], "largest_force_eV_per_A": 0.056}, "run_times": ["structure search with the learned potential PET-MAD and D3 (317 atoms): 1,143 s on 16 vCPUs (AMD EPYC).", "r²SCAN+rVV10 potentials and edges of a bulk crystal in our DFT code (8 atoms): 4 s on 16 vCPUs (AMD EPYC).", "HSE06 band edges of a bulk crystal in our DFT code (8 atoms): 8 s on 16 vCPUs (AMD EPYC).", "r²SCAN+rVV10 relaxation of a slab in our DFT code, 3 runs (125 to 317 atoms): 108 to 1,234 s each on 16 vCPUs (AMD EPYC, Intel Xeon).", "r²SCAN+rVV10 single point of a slab in our DFT code (317 atoms): 557 s on 60 vCPUs (Intel Xeon).", "r²SCAN+rVV10 single point of a slab in our DFT code, 2 runs (125 to 192 atoms): 141 to 221 s each on 16 vCPUs (AMD EPYC)."]}